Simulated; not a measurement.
{"property": "how strain changes a point defect's energies", "host": "3C-SiC", "formula": "SiC", "defect": "a vacancy of Si paired with an interstitial H", "symbol": "v_Si–H_i", "method": "Plane-wave PAW DFT, in a supercell of 256 sites with one k-point away from Γ, Gaussian smearing of 0.01 eV and no symmetry, at 0 K and without vibrations, dispersion or spin–orbit coupling. Each charge starts from its own lowest site, structure and spin, which a search of many sites, rebonded shapes and random moves had found in r²SCAN and HSE06, without strain and with an older build. Other low shapes or spins were tried again here, and any that came lower was taken. HSE06 relaxed the atoms to 0.005 eV/Å without strain, and to 0.01 at each strain of the series. DD-r²SCAN and r²SCAN each moved the atoms again, without strain. Each method has its own lattice and elastic constants, and its cutoff's middle is 510 eV in HSE06, 570 eV in DD-r²SCAN and 570 eV in r²SCAN. DD-r²SCAN is a dielectric-dependent global hybrid on r²SCAN, whose 15.3% of exact exchange is the inverse of r²SCAN's optical permittivity. G₀W₀ gives only the slope of the host's gap, on r²SCAN's orbitals and lattice and among 6×6×6 k-points. Each relaxed cell was searched for lower electronic states, with an open shell's net spin held. A strained one starts from the unstrained structure and magnetic order, so another form may come lower under strain. Dipoles come from the stress less the perfect supercell's, averaged over the defect's own symmetry. Charged formation energies have Kumagai and Oba's correction, with r²SCAN's static permittivity and its slope in the strain. Their dipoles take the band edge's own slope, in place of the program's estimated offset.", "known_error": "Against measurements, and as a share of their mean size, HSE06 missed the volumes of 12 dopants in Si, Ge, GaAs and diamond by 20% on average, the pressure shifts of 16 levels in Si, Ge, GaAs and InP by 19%, and the traceless dipoles of 6 defects in Si and diamond by 26%, with every clear sign right. Most of those levels' shifts are largely the band's own. No other host was checked, and so no oxide or nitride.", "definitions": "Strain and stress are positive in tension. The conventional cell's a lies along x and its b in the plane of x and y, and tensors are listed as xx, yy, zz, yz, xz and xy. The elastic dipole is minus the formation energy's slope in the strain, with the atoms' chemical potentials fixed. The relaxation volume is that energy's slope in the pressure, where 1 Å³ is 6.24 meV/GPa. It's the crystal's change of volume at a fixed number of sites. An atom's listed neighbours are only its nearest, and may leave out bonds that are over about a tenth longer. So these volumes and the series leave out the new site that a vacancy's atom may take elsewhere, which its formation volume and enthalpy would include. A charged defect's values depend on where its electrons go, and have the Fermi level tied to the valence band's top unless they name the conduction band. Where a strain splits either edge, dipoles and slopes take its mean, while the series takes the highest valence state and the lowest conduction one. Under biaxial strain the crystal is a film on the named plane with a free face, and under uniaxial stress a bar along the named direction with free sides, both by linear elasticity. Slopes are for the printed orientation under each equivalent plane or direction. The series takes at each sign the one that lowers the energy most, as if the defect could turn. Each charge is oriented and turned by itself, so the difference of two charges' printed slopes needn't be a level's.", "notes": ["At the charge 0: Another spin lay close in the search, so the spin is uncertain.", "At the charge -1: Another spin lay close in the search, so the spin is uncertain.", "By the search it can also take the charge +1, at which it wasn't strained."], "host_crystal": {"space_group": "F-43m", "a_b_c_Å": {"HSE06": [4.349, 4.349, 4.349], "DD-r²SCAN": [4.344, 4.344, 4.344], "r²SCAN": [4.357, 4.357, 4.357]}, "volume_per_atom_Å3": {"HSE06": 10.28, "DD-r²SCAN": 10.25, "r²SCAN": 10.34}, "bulk_modulus_GPa": {"HSE06": 232, "DD-r²SCAN": 235, "r²SCAN": 226}, "elastic_constants_in_HSE06_GPa": {"C11": 416, "C12": 140, "C44": 259}, "band_gap_eV": {"HSE06": 2.22, "DD-r²SCAN": 2.6, "r²SCAN": 1.72}, "gap_under_pressure_meV_per_GPa": {"HSE06": -2.6, "DD-r²SCAN": -1.9, "r²SCAN": -2.8, "G₀W₀": -0.7}, "dipole_to_add_per_unit_charge_for_the_conduction_band_in_HSE06_eV": [-0.6, -0.6, -0.6, 0.0, 0.0, 0.0]}, "states": [{"charge": 0, "net_spin_μB": 1, "structure_in_HSE06": {"point_group_within_0.04_Å": "m", "in_words": "One H lies between the sites, with 1 C at 1.10 Å. A site of Si, which in the perfect crystal has 4 neighbours at a mean 1.88 Å, is empty, with 4 C at 1.97 to 2.10 Å from its middle. The largest moments, in μB, are 0.57 on C, 0.57 on C and -0.54 on C.", "nearest_atoms_Å": ["H 0.25 0.25 0.25", "C 0.89 0.89 0.89", "C 0.95 -1.46 -1.46", "C -1.46 0.96 -1.47", "C -1.46 -1.47 0.96"]}, "Bader_charges_and_volumes_in_HSE06": "H +0.06 e and 4.2 Å³; the perfect host's C -2.86 e and 16.3 Å³; the perfect host's Si +2.86 e and 4.3 Å³", "elastic_dipole_eV": {"HSE06": [5.1, 6.3, 6.3, 0.1, 0.9, 0.9], "DD-r²SCAN": [5.1, 6.2, 6.2, 0.1, 0.8, 0.8], "r²SCAN": [4.5, 5.8, 5.8, 0.1, 0.9, 0.9]}, "relaxation_volume_Å3": {"HSE06": 4.1, "DD-r²SCAN": 4.0, "r²SCAN": 3.8}, "slopes_of_the_formation_energy": {"meV_per_%_of_biaxial_strain": {"(0 0 1), (0 1 0)": {"HSE06": -71, "DD-r²SCAN": -72, "r²SCAN": -66}, "(1 0 0)": {"HSE06": -92, "DD-r²SCAN": -92, "r²SCAN": -88}}, "meV_per_%_of_strain_under_uniaxial_stress": {"[1 1 0], [1 0 1]": {"HSE06": -46, "DD-r²SCAN": -46, "r²SCAN": -44}, "[1 -1 0], [1 0 -1]": {"HSE06": -29, "DD-r²SCAN": -31, "r²SCAN": -26}, "[0 1 1]": {"HSE06": -49, "DD-r²SCAN": -49, "r²SCAN": -47}, "[0 1 -1]": {"HSE06": -48, "DD-r²SCAN": -48, "r²SCAN": -46}}}}, {"charge": -1, "net_spin_μB": 2, "structure_in_HSE06": {"point_group_within_0.04_Å": "3m", "in_words": "One H lies between the sites, with 1 C at 1.09 Å. A site of Si, which in the perfect crystal has 4 neighbours at a mean 1.88 Å, is empty, with 4 C at 2.00 to 2.04 Å from its middle. The largest moments, in μB, are 0.43 on C, 0.43 on C and 0.42 on C.", "nearest_atoms_Å": ["H -0.26 -0.26 0.26", "C -0.89 -0.89 0.89", "C 1.44 1.44 0.91", "C 1.44 -0.90 -1.44", "C -0.91 1.44 -1.44"]}, "Bader_charges_and_volumes_in_HSE06": "H +0.10 e and 3.8 Å³", "elastic_dipole_eV": {"HSE06": [4.4, 4.4, 4.4, -1.3, -1.3, 1.3], "DD-r²SCAN": [4.5, 4.5, 4.5, -1.3, -1.3, 1.3], "r²SCAN": [4.3, 4.3, 4.3, -1.1, -1.1, 1.1]}, "relaxation_volume_Å3": {"HSE06": 3.1, "DD-r²SCAN": 3.1, "r²SCAN": 3.0}, "relaxation_volume_with_the_Fermi_level_at_the_conduction_band_Å3": {"HSE06": 3.5, "DD-r²SCAN": 3.4, "r²SCAN": 3.5}, "slopes_of_the_formation_energy": {"meV_per_%_of_biaxial_strain": {"(0 0 1), (0 1 0), (1 0 0)": {"HSE06": -59, "DD-r²SCAN": -61, "r²SCAN": -58}}, "meV_per_%_of_strain_under_uniaxial_stress": {"[1 1 0], [1 0 -1], [0 1 -1]": {"HSE06": -44, "DD-r²SCAN": -45, "r²SCAN": -42}, "[1 -1 0], [0 1 1], [1 0 1]": {"HSE06": -19, "DD-r²SCAN": -20, "r²SCAN": -20}}}}], "levels": [{"transition": "(0/-1)", "above_the_valence_band_eV": {"HSE06": 1.53, "DD-r²SCAN": 1.75, "r²SCAN": 1.12}, "growth_of_its_distance_from_the_valence_band_meV_per_GPa": {"HSE06": -6, "DD-r²SCAN": -6, "r²SCAN": -5}, "growth_of_its_distance_from_the_conduction_band_meV_per_GPa": {"HSE06": 4, "DD-r²SCAN": 4, "r²SCAN": 2}}], "agreement_of_the_methods": "Each of the defect's volumes and slopes has 3 methods. Of the 13 that aren't close to zero, they agree on every sign, and their range is a median 5% of the largest size. They agree on the order of the charges' volumes.", "series_in_HSE06": {"hydrostatic_pressure": {"volume_change_%": [-1.5, 0.0, 1.5], "pressure_GPa": [3.59, 0.0, -3.37], "band_gap_eV": [2.214, 2.224, 2.232], "charge_0": {"change_in_formation_energy_meV": [83, 0, -93], "mean_distance_from_H_to_its_1_nearest_C_Å": [1.096, 1.097, 1.098], "mean_distance_from_an_empty_site_of_Si_to_its_neighbours_Å": [2.04, 2.065, 2.089]}, "charge_-1": {"change_in_formation_energy_meV": [61, 0, -72], "mean_distance_from_H_to_its_1_nearest_C_Å": [1.093, 1.094, 1.095], "mean_distance_from_an_empty_site_of_Si_to_its_neighbours_Å": [2.0, 2.025, 2.05]}, "(0/-1)_above_the_valence_band_eV": [1.505, 1.527, 1.549]}, "biaxial_strain_on_(0 0 1)_unless_another_is_named": {"strain_%": [-2.0, -1.0, 0.0, 1.0, 2.0], "stress_GPa": [-9.89, -4.78, 0.0, 4.47, 8.65], "volume_change_per_unit_strain": 1.33, "band_gap_eV": [2.02, 2.123, 2.224, 2.052, 1.89], "rise_of_the_valence_top_beyond_its_mean_slope_meV": [89, 42, 0, 77, 153], "what_spin–orbit_coupling_would_add_to_that_rise_meV": [0, 0, 0, -4, -4], "charge_0": {"plane": ["(0 0 1)", "(0 0 1)", null, "(1 0 0)", "(1 0 0)"], "change_in_formation_energy_meV": [75, 55, 0, -103, -228], "mean_distance_from_H_to_its_1_nearest_C_Å": [1.095, 1.096, 1.097, 1.098, 1.098], "mean_distance_from_an_empty_site_of_Si_to_its_neighbours_Å": [2.018, 2.042, 2.065, 2.085, 2.106]}, "charge_-1": {"change_in_formation_energy_meV": [-35, 2, 0, -150, -324], "mean_distance_from_H_to_its_1_nearest_C_Å": [1.093, 1.093, 1.094, 1.095, 1.096], "mean_distance_from_an_empty_site_of_Si_to_its_neighbours_Å": [1.982, 2.003, 2.025, 2.047, 2.068]}, "(0/-1)_above_the_valence_band_eV": [1.417, 1.474, 1.527, 1.481, 1.432]}, "uniaxial_stress_along_[1 1 0]_unless_another_is_named": {"strain_%": [-1.0, 0.0, 1.0], "stress_GPa": [-5.02, 0.0, 4.76], "volume_change_per_unit_strain": 0.7, "band_gap_eV": [2.122, 2.224, 2.128], "rise_of_the_valence_top_beyond_its_mean_slope_meV": [70, 0, 40], "what_spin–orbit_coupling_would_add_to_that_rise_meV": [-5, 0, -4], "charge_0": {"direction": ["[1 -1 0]", null, "[0 1 1]"], "change_in_formation_energy_meV": [19, 0, -56], "mean_distance_from_H_to_its_1_nearest_C_Å": [1.097, 1.097, 1.098], "mean_distance_from_an_empty_site_of_Si_to_its_neighbours_Å": [2.052, 2.065, 2.075]}, "charge_-1": {"direction": ["[1 -1 0]", null, "[1 1 0]"], "change_in_formation_energy_meV": [-60, 0, -90], "mean_distance_from_H_to_its_1_nearest_C_Å": [1.094, 1.094, 1.095], "mean_distance_from_an_empty_site_of_Si_to_its_neighbours_Å": [2.013, 2.025, 2.036]}, "(0/-1)_above_the_valence_band_eV": [1.448, 1.527, 1.493]}}, "run_times": ["r²SCAN relaxation and search for lower states of the perfect supercell, in the DFT code (256 atoms): 160 s on 8 vCPUs (AMD EPYC).", "r²SCAN relaxation, in the DFT code, 5 runs (256 atoms): 189 to 511 s each on 8 vCPUs (Intel Xeon).", "HSE06 relaxation and search for lower states of the perfect supercell, in the DFT code (256 atoms): 37 s on one H200.", "HSE06 relaxation, in the DFT code, 4 runs (256 atoms): 16 to 20 s each on one H100.", "HSE06 relaxation and search for lower states, in the DFT code, 2 runs (256 atoms): 48 to 49 s each on one H100.", "HSE06 relaxations and searches for lower states under strain of the perfect supercell, in the DFT code, 5 runs (256 atoms): 50 to 97 s each on one H200.", "HSE06 relaxations and searches for lower states under strain, in the DFT code, 2 runs (256 atoms): 203 to 214 s each on one H100.", "HSE06 relaxations and searches for lower states under strain of the perfect supercell, in the DFT code (256 atoms): 57 s on one H100.", "DD-r²SCAN relaxation and search for lower states of the perfect supercell, in the DFT code (256 atoms): 44 s on one H200.", "DD-r²SCAN relaxation and search for lower states, in the DFT code, 2 runs (256 atoms): 51 to 55 s each on one H100.", "r²SCAN relaxation and search for lower states, in the DFT code, 2 runs (256 atoms): 582 to 835 s each on 8 vCPUs (AMD EPYC 9755)."]}